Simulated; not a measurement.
{"film": "amorphous In–Zn oxide (In:Zn = 1:1)", "defect": "one added O", "series": "Added O atoms in amorphous In–Zn oxide (In:Zn = 1:1), from site to site", "method": "Plane-wave PAW DFT in our DFT code, at the one k-point (¼, ¼, ¼) and at the film's own fixed lattice. r²SCAN found the structures, with the middle of a smooth cutoff at 330 eV in the searches and then at 540 eV. HSE06, DD-PBE0 and HISS are single points at those structures, at 510 eV. DD-PBE0 has 1/ε∞ = 0.248 of exact exchange, by the film's calculated ε∞, and HISS is a double range-separated hybrid. An even number of electrons was relaxed without spin, and then tested for a lower magnetic state in r²SCAN, but in the hybrids only at a peroxide's saddles with a narrow gap. \"HSE06, relaxed\" is no single point, but has each structure converged again in HSE06. At each charge DFT relaxed starting structures about the site. Where a first round of those gave a form of the wanted sort, with an even number of electrons, a learned potential proposed more. The lowest form of that sort was taken, which needn't be the lowest in the cell. Where hops were searched, it then settled, step by step, into any lower minimum that it reaches with its charge kept, either over less than 0.2 eV or, if that minimum is no hop away, by a way no higher than its lowest hop. The film wasn't annealed about it. At −2 the added O is an oxide ion like the rest, and is taken to be the one that is left over when all O are matched to the perfect film's sites by the least movement. At 0 two O are bonded, as a peroxide. The first starts lay within about 3.5 Å of the chosen O, and were followed wherever they relaxed to. The charge −1, which has one hole within 4.2 Å of the added O, was searched from their forms. A single hole counts as trapped if two atoms have at least 0.45 of its spin in r²SCAN, by Hirshfeld's moments. r²SCAN tends to spread a hole, and to distort the film too little about it. It may find none where a hybrid would, and the hybrids' single points may bind one too weakly. That, or a missed form, would make the correlation energy U too low. So a hole was also relaxed in HSE06 directly, with the metals pushed back from one O near the defect, and the spin set there. It began from r²SCAN's lowest minimum, or from the form with no hole, and r²SCAN's starts may include its result. In \"HSE06, relaxed\", levels and comparisons between sites take the lower of the two forms, unless that hole went over 4.2 Å away. Where it's over 0.1 eV the lower, those comparisons leave out the other methods' values that involve this charge, as a film's means always do. They leave out those values in every method where HSE06's hole didn't stay at the defect, and r²SCAN's lies over 0.2 eV above one that spread or went elsewhere. A hop moves the defect by over 1.5 Å, or changes which anions are bonded to each other. It keeps its charge all the way, and in r²SCAN has a barrier back of at least 0.15 eV. Ways on which the charge leaves for a band weren't aimed at, and don't count. An oxide ion often moves by pushing on the next, so any O within 3 Å of it may make that move. But where the spare's own place moves no more than 1.5 Å, it's called a rearrangement, and isn't ranked among the ion's hops. A peroxide's paths were searched without spin, so a lower one on which its two holes part would be missed. A hop's barrier is r²SCAN's highest saddle over the start, with no zero-point energy or correction for images. Where it has several, those within 0.1 eV of that one were tested too, and some lower ones, as where its prefactor is large. So was every saddle at which a peroxide's bond is over 1.6 Å long, or shared with a third O, as the hybrids raise those. Its rate adds the waiting time over any of them that lengthens the wait by a quarter or more in some method. An untested one may still be the slowest. A rate is along that one way, and counts no time in any minimum but the start. A hop's end may fall further. A single hop may be undone, so these aren't the activation energies of diffusion. Climbing-image nudged elastic bands (NEBs) ran towards the likeliest neighbouring minima. A saddle was sought at each hump, and any that converged was relaxed down both sides, until saddles, or NEBs with no hump, joined the two ends, or a few rounds had run. The lowest hops found are given, with each sort of end in turn. Rates are from harmonic transition-state theory with quantum modes and no thermal expansion, times Skodje and Truhlar's tunnelling factor for a parabolic barrier. A prefactor is one saddle's rate divided by exp(−barrier/kT), so it includes the zero-point energy, which the barrier leaves out. Every method's rate has r²SCAN's prefactor, in which any other mode within 15 cm⁻¹ of zero counts as 15. The modes are the whole cell's, at the lower cutoff. Structures and charges are r²SCAN's. A way that was still unjoined after a few rounds of NEBs was dropped, unless those put it under every joined hop, in which case more were run. In, Ga and Zn count as bonded to O, F or N within 2.65, 2.35 and 2.5 Å, and to Cl within 0.35 more. Two anions are bonded within 2.1 Å, or 2.3 with Cl. A metal's count of O leaves out an added O₂. Its bond to O is broken or made if it passes that length by 0.15 Å on both sides.", "film's_making": "The film is modelled by 7 cubic, periodic and stoichiometric cells of 162 atoms, with no surface and no hydrogen of their own. A learned potential cooled each from a melt, at 10 K/ps from 1,900 to 700 K, at no pressure. 5 more of this film's cells were dropped for beginning to crystallise. r²SCAN relaxed the cells to zero pressure, though a cube keeps a shear stress of about 1 GPa, and aged them: it put a vacancy (neutral, and +2) or a proton at each O, or a hydride beside each metal atom, relaxed, undid that and relaxed again, and kept any form that was over 0.04 eV lower with no O–O or metal–metal bond. A wider search can still find lower ones. A sputtered or ALD film isn't made so, and its structure may differ.", "known_errors": "At 14 sites of seven such defects in two compositions, r²SCAN's search was repeated with about twice the starts and paths. Two, of F and Cl in an O's place, found lower starts and hadn't ended. Of the others' 14 lowest barriers, eight stayed within 0.05 eV, and six fell, by 3 to 23%, so a lower hop is often missed. Converged again in cells four times as large, in r²SCAN at the lower cutoff, 13 barriers moved by 0.06 eV (root mean square; 4% of their mean), and one of them by about 20%. Another, which moves 26 atoms, didn't converge there. At the same structures, 94 r²SCAN barriers, none of them O₂'s, differed in VASP by 0.05 eV (root mean square; 4% of their mean), and the oxide ion's by 9%. Against the RPA at the same structures, 131 barriers of F, Cl, N₂ and the oxide ion differed by 8% in r²SCAN, 4% in HSE06, 5% in DD-PBE0 and 14% in HISS (root mean squares, over their mean of 1.3 eV). But 31 of a peroxide were on average 5% under the RPA's in r²SCAN, and 28% over it in HSE06, 33% in DD-PBE0 and 55% in HISS. These defects' prefactors weren't tested, and nor was the harmonic approximation.", "lab_check": "We know of no measured barrier or rate that is surely this defect's, so these values are unchecked.", "cell": {"atoms": "In36 Zn36 O90", "side_Å": 12.78, "film's_density_g/cm³": 6.32}, "site": "cell 6, site 148, an O that was chosen at random, apart from its cell's others", "charges": [{"charge": "−2", "start": {"it_is": "an oxide ion", "its_anions": [{"atom": "O", "its_metals_(and_how_many_O_each_has)": "Zn at 1.89 Å (4 O), Zn at 1.93 Å (5 O), In at 2.03 Å (6 O)", "Bader_charge_e": -1.3}]}, "other_charges'_lowest_forms,_with_electrons_at_the_conduction_edge": {"0": {"away_Å": 7.0, "over_this_start,_with_that_move_but_no_barrier_eV": {"r²SCAN": 0.72, "HSE06": 0.94, "DD-PBE0": 1.54, "HISS": 1.8, "HSE06, relaxed": 1.0}}, "−1": {"away_Å": 0.1, "over_this_start,_with_that_move_but_no_barrier_eV": {"r²SCAN": 0.36, "HSE06": 0.66, "DD-PBE0": 0.96, "HISS": 1.05, "HSE06, relaxed": 0.7}}}, "search": "22 relaxations at neighbouring places, 17 NEBs and 17 saddles, some of which may be the same", "hops": [{"hop": "the spare oxide ion moves on", "the_spare's_place_moves,_whichever_O_takes_it,_by_Å": 6.56, "saddles_on_the_way": 2, "film's_change": {"furthest_move": "O by 2.39 Å", "move_over_0.5_Å": "4 O and 1 Zn", "bonds_broken": "4 In–O and 4 Zn–O", "bonds_made": "5 In–O and 3 Zn–O"}, "saddle": {"its_unstable_mode_moves_most": "O", "moving_O's_metals": "Zn at 1.90 Å (3 O), In at 2.14 Å (6 O)", "atoms_within_3.5_Å_of_the_moving_O_xyz": "O 0.00 0.00 0.00; Zn 1.58 0.36 1.00; In -0.75 -0.26 -1.99; Zn 1.25 -2.17 0.21; Zn -1.13 2.17 1.09; O 0.75 -2.26 -1.62; In 0.94 2.41 -1.35; O 2.57 1.49 -0.21; O 1.11 0.76 -2.67; O -1.11 2.70 -0.73; O -0.79 1.02 2.78; O -2.29 -1.64 -1.35; O 1.91 -0.59 2.60; In -1.61 -2.88 0.21; Zn 1.97 -1.14 -2.57; O -2.79 -1.41 1.44; Zn -2.65 0.35 2.25", "imaginary_wavenumber_cm⁻¹": 145}, "end": {"it_is": "an oxide ion", "its_anions": [{"atom": "O", "its_metals_(and_how_many_O_each_has)": "Zn at 1.84 Å (4 O), Zn at 1.93 Å (4 O), In at 2.07 Å (5 O)", "Bader_charge_e": -1.27}]}, "end_over_the_start_eV": {"r²SCAN": 0.24, "HSE06": 0.27, "DD-PBE0": 0.27, "HISS": 0.31, "HSE06, relaxed": 0.27}, "barrier_eV": {"r²SCAN": 0.6, "HSE06": 0.69, "DD-PBE0": 0.68, "HISS": 0.78, "HSE06, relaxed": 0.71}, "barrier's_range_across_methods": {"eV": 0.18, "percent_of_their_mean": 26}, "zero-point_change_eV": -0.02, "other_saddles_that_slow_it": [{"over_r²SCAN's_highest_eV": {"r²SCAN": -0.04, "HSE06": -0.04, "DD-PBE0": -0.04, "HISS": -0.05}, "imaginary_wavenumber_cm⁻¹": 111, "zero-point_change_eV": -0.02, "prefactor_THz": {"100 °C": 6.9, "250 °C": 6.6, "400 °C": 6.4}}], "rates": {"100 °C": {"prefactor_THz": 6.3, "log10_of_the_rate_per_second": {"HSE06": 3.4, "DD-PBE0": 3.5, "HISS": 2.2, "HSE06, relaxed": 3.2}, "range_in_decades": 1.3}, "250 °C": {"prefactor_THz": 5.9, "log10_of_the_rate_per_second": {"HSE06": 6.0, "DD-PBE0": 6.1, "HISS": 5.2, "HSE06, relaxed": 5.8}, "range_in_decades": 0.9}, "400 °C": {"prefactor_THz": 5.8, "log10_of_the_rate_per_second": {"HSE06": 7.4, "DD-PBE0": 7.5, "HISS": 6.8, "HSE06, relaxed": 7.3}, "range_in_decades": 0.7}}, "notes": ["At the end, in r²SCAN, the highest filled level lies over the conduction edge or within 0.3 eV of it, so in a larger cell the band may take its electrons.", "Its rates count the other saddle given too, while the barrier and the prefactor beside them are those of r²SCAN's highest alone. A height over it is from single points at both saddles, as the search left them, with spin tested only at a narrow gap. Relaxed HSE06 takes HSE06's."]}, {"hop": "the spare oxide ion moves on", "the_spare's_place_moves,_whichever_O_takes_it,_by_Å": 4.65, "saddles_on_the_way": 1, "film's_change": {"furthest_move": "O by 2.19 Å", "move_over_0.5_Å": "3 O and 1 In", "bonds_broken": "2 In–O and 2 Zn–O", "bonds_made": "3 In–O and 2 Zn–O"}, "saddle": {"its_unstable_mode_moves_most": "O", "moving_O's_metals": "Zn at 1.86 Å (4 O), In at 1.97 Å (5 O), In at 2.03 Å (6 O)", "atoms_within_3.5_Å_of_the_moving_O_xyz": "O 0.00 0.00 0.00; Zn -0.81 -0.93 1.39; In -0.42 1.61 -1.06; In 1.66 -1.08 -0.47; O 0.11 -2.55 0.64; O -0.08 0.34 2.70; O -0.12 0.26 -2.73; O 2.73 0.41 0.74; O -1.25 2.60 0.72; Zn 1.71 1.11 2.25; O 2.73 0.11 -1.96; Zn -3.12 -1.42 -0.28; O -2.62 -1.50 1.69; O -2.01 -2.18 -1.83", "imaginary_wavenumber_cm⁻¹": 65}, "end": {"it_is": "an oxide ion", "its_anions": [{"atom": "O", "its_metals_(and_how_many_O_each_has)": "Zn at 1.92 Å (4 O), Zn at 2.06 Å (5 O), In at 2.09 Å (5 O), In at 2.22 Å (6 O)", "Bader_charge_e": -1.29}]}, "end_over_the_start_eV": {"r²SCAN": 0.74, "HSE06": 0.76, "DD-PBE0": 0.75, "HISS": 0.81, "HSE06, relaxed": 0.73}, "barrier_eV": {"r²SCAN": 0.9, "HSE06": 0.9, "DD-PBE0": 0.9, "HISS": 0.9, "HSE06, relaxed": 0.91}, "barrier's_range_across_methods": {"eV": 0.01, "percent_of_their_mean": 1}, "zero-point_change_eV": 0.0, "rates": {"100 °C": {"prefactor_THz": 5.1, "log10_of_the_rate_per_second": {"HSE06": 0.6, "DD-PBE0": 0.6, "HISS": 0.6, "HSE06, relaxed": 0.5}, "range_in_decades": 0.1}, "250 °C": {"prefactor_THz": 5.5, "log10_of_the_rate_per_second": {"HSE06": 4.1, "DD-PBE0": 4.1, "HISS": 4.1, "HSE06, relaxed": 4.0}, "range_in_decades": 0.1}, "400 °C": {"prefactor_THz": 5.7, "log10_of_the_rate_per_second": {"HSE06": 6.0, "DD-PBE0": 6.0, "HISS": 6.0, "HSE06, relaxed": 6.0}, "range_in_decades": 0.1}}}], "barriers_of_the_other_hops_that_were_found,_in_r²SCAN_at_the_lower_cutoff_eV": [1.56, 1.57], "notes": ["r²SCAN's search also met a minimum 0.41 eV under the start, with the defect 6.6 Å away and 17 of the atoms moved by over 0.5 Å. That may be a gain of the film's own.", "In r²SCAN, HSE06 and relaxed HSE06, another charge's lowest form lies under the top of every hop that was found, so it may sooner change its charge. Doing so in place may take more.", "At the start, in r²SCAN, the highest filled level lies over the conduction edge or within 0.3 eV of it, so in a larger cell the band may take its electrons."]}, {"charge": "0", "start": {"it_is": "a peroxide ion", "bonds": ["O–O at 1.484 Å"], "its_anions": [{"atom": "O", "its_metals_(and_how_many_O_each_has)": "Zn at 2.04 Å (4 O), In at 2.21 Å (6 O), Zn at 2.27 Å (5 O)", "Bader_charge_e": -0.69}, {"atom": "O", "its_metals_(and_how_many_O_each_has)": "Zn at 2.07 Å (4 O), In at 2.17 Å (6 O), Zn at 2.28 Å (5 O)", "Bader_charge_e": -0.72}]}, "other_charges'_lowest_forms,_with_electrons_at_the_conduction_edge": {"−1": {"away_Å": 7.1, "over_this_start,_with_that_move_but_no_barrier_eV": {"r²SCAN": -0.36, "HSE06": -0.28, "DD-PBE0": -0.58, "HISS": -0.75, "HSE06, relaxed": -0.3}}, "−2": {"away_Å": 7.0, "over_this_start,_with_that_move_but_no_barrier_eV": {"r²SCAN": -0.72, "HSE06": -0.94, "DD-PBE0": -1.54, "HISS": -1.8, "HSE06, relaxed": -1.0}}}, "search": "36 relaxations at neighbouring places, 11 NEBs and 14 saddles, some of which may be the same", "hops": [{"hop": "the O–O bond passes to another pair of O", "saddles_on_the_way": 1, "film's_change": {"furthest_move": "O by 2.76 Å", "move_over_0.5_Å": "2 O", "bonds_broken": "1 In–O and 2 Zn–O", "bonds_made": "1 In–O"}, "saddle": {"its_unstable_mode_moves_most": "O", "bonds": ["O–O at 1.916 Å"], "its_anions": [{"atom": "O", "its_metals_(and_how_many_O_each_has)": "Zn at 2.04 Å (4 O), In at 2.23 Å (5 O), Zn at 2.38 Å (5 O), In at 2.41 Å (6 O)", "Bader_charge_e": -0.99}, {"atom": "O", "its_metals_(and_how_many_O_each_has)": "Zn at 1.90 Å (5 O), Zn at 1.96 Å (4 O)", "Bader_charge_e": -0.68}], "moving_O's_metals": "Zn at 1.90 Å (5 O), Zn at 1.96 Å (4 O)", "atoms_within_3.5_Å_of_the_moving_O_xyz": "O 0.00 0.00 0.00; Zn -1.56 -0.88 -0.65; O 0.03 -1.66 0.96; Zn -0.21 1.09 1.62; O 0.04 1.67 -1.31; O 1.79 0.82 1.88; In 2.16 1.53 -0.64; In 2.40 -1.26 1.14; O -2.84 0.83 -0.10; O 2.86 -0.40 -0.78; O 0.81 -2.04 -2.03; O -1.66 -0.40 -2.61; Zn 0.50 -3.10 -0.41; O -1.10 2.87 1.03; In -2.09 1.59 -2.00", "imaginary_wavenumber_cm⁻¹": 325}, "end": {"it_is": "a peroxide ion", "bonds": ["O–O at 1.488 Å"], "its_anions": [{"atom": "O", "its_metals_(and_how_many_O_each_has)": "Zn at 1.96 Å (4 O), In at 2.19 Å (6 O)", "Bader_charge_e": -0.7}, {"atom": "O", "its_metals_(and_how_many_O_each_has)": "Zn at 1.95 Å (4 O), Zn at 2.14 Å (4 O), In at 2.29 Å (5 O)", "Bader_charge_e": -0.72}]}, "end_over_the_start_eV": {"r²SCAN": 0.29, "HSE06": 0.31, "DD-PBE0": 0.32, "HISS": 0.35, "HSE06, relaxed": 0.32}, "barrier_eV": {"r²SCAN": 1.33, "HSE06": 1.86, "DD-PBE0": 1.87, "HISS": 2.28, "HSE06, relaxed": 1.85}, "barrier's_range_across_methods": {"eV": 0.95, "percent_of_their_mean": 52}, "zero-point_change_eV": -0.06, "rates": {"100 °C": {"prefactor_THz": 34.0, "log10_of_the_rate_per_second": {"r²SCAN": -4.4, "HSE06": -11.6, "DD-PBE0": -11.8, "HISS": -17.3, "HSE06, relaxed": -11.4}, "range_in_decades": 12.8}, "250 °C": {"prefactor_THz": 27.0, "log10_of_the_rate_per_second": {"r²SCAN": 0.6, "HSE06": -4.5, "DD-PBE0": -4.6, "HISS": -8.5, "HSE06, relaxed": -4.4}, "range_in_decades": 9.2}, "400 °C": {"prefactor_THz": 24.0, "log10_of_the_rate_per_second": {"r²SCAN": 3.4, "HSE06": -0.6, "DD-PBE0": -0.7, "HISS": -3.7, "HSE06, relaxed": -0.5}, "range_in_decades": 7.1}}}], "barriers_of_the_other_hops_that_were_found,_in_r²SCAN_at_the_lower_cutoff_eV": [1.34, 1.47, 1.55, 1.61, 1.67, 1.75], "notes": ["In r²SCAN, HSE06, DD-PBE0, HISS and relaxed HSE06, another charge's lowest form lies under the top of every hop that was found, so it may sooner change its charge in a film that has free electrons. Doing so in place may take more."]}], "note_on_the_runs": "A run of rough relaxations has up to four, with the time of all and the steps of the longest.", "run_times": ["rough r²SCAN relaxations of a search, in our DFT code, 15 runs (163 atoms): 293 to 2,419 s each on 4 vCPUs (AMD EPYC, Intel Xeon).", "rough r²SCAN bands, with their saddles and descents, in our DFT code, 28 runs (163 atoms): 165 to 5,904 s each on 4 vCPUs (AMD EPYC, Intel Xeon).", "r²SCAN saddle search and single point, in our DFT code, 3 runs (163 atoms): 202 to 654 s each on 8 vCPUs (AMD EPYC, Intel Xeon).", "single points in HSE06, DD-PBE0, HISS, with the search for lower states, in our DFT code, 6 runs (163 atoms): 689 to 1,370 s each on 16 vCPUs (AMD EPYC, Intel Xeon).", "HSE06 saddle search and single point, in our DFT code, 3 runs (163 atoms): 641 to 1,189 s each on 16 vCPUs (AMD EPYC, Intel Xeon).", "r²SCAN relaxation and single point, in our DFT code, 3 runs (163 atoms): 172 to 364 s each on 8 vCPUs (AMD EPYC, Intel Xeon).", "HSE06 relaxation and single point, in our DFT code, 3 runs (163 atoms): 431 to 1,189 s each on 16 vCPUs (AMD EPYC, Intel Xeon).", "the whole cell's rough r²SCAN force constants, by finite differences, in our DFT code, 3 runs (163 atoms): 15,039 to 34,785 s each on 4 vCPUs (AMD EPYC, Intel Xeon).", "the whole cell's rough r²SCAN force constants, by finite differences, in our DFT code, 3 runs (163 atoms): 177 to 185 s each on one H100.", "single points in r²SCAN, HSE06, DD-PBE0, HISS, with the search for lower states, in our DFT code, 2 runs (163 atoms): 38 to 43 s each on one H100."]}